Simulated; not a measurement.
{"property": "local vibrational modes of a defect", "host": "hafnon, HfSiO₄", "formula": "HfSiO4", "defect": "N on a site of O", "symbol": "N_O", "charge": "-1", "space_group_of_the_host": "I4_1/amd", "series": ["Local modes of an atom on a site of O in hafnon, HfSiO₄", "Local modes of N_O in hafnon, HfSiO₄, by charge", "Local modes of N_O(-1) across hosts"], "method": "Every value is calculated by DFT, and not measured, in the plane-wave PAW program VASP 6.6.1, and is in the meta-GGA r²SCAN unless it's under another method's name. The cell has 96 sites, on the lattice of r²SCAN in our DFT code, with one mean-value k-point, a cutoff of 500 eV and the PAW files Hf_sv_GW, N_GW_new, O_GW_new and Si. Its charge has a uniform background, and its forces no correction for that. Each run began with a rough one in PBEsol, from neutral atoms, whose mismatch in charge can set off a BRMIX warning there. The form and spin that it starts from were the lowest at this charge in HSE06, in a search of many sites, shapes and spins in our DFT code, on an earlier build, in which this charge is stable for some Fermi levels. That leaves out states whose carrier spreads into the host's bands. Such a search misses a lower form in about 4% of cases. r²SCAN relaxed that start, and moved the light atom (N#1) by ±0.02 Å along three axes. The other force constants began as the perfect supercell's in r²SCAN, with guessed springs for new bonds. Those that a local mode needs were then calculated, by further moves along it, until at least 95% of it lay along calculated moves. That analysis is by our own code. To compare methods, the screened hybrid HSE06 and the GGAs PBEsol and RPBE were each set to relax the defect in that cell, and to move it there along the highest of those modes, up to three (only the highest of a degenerate set), allowing for a small change in their shape. All keep that one lattice. Each method's own would change its values. There is no dispersion term, spin–orbit coupling, temperature or zero-point expansion of the lattice.", "lab_check": "For modes of heavier atoms, r²SCAN passed a check against 45 measured lines in semiconductors, with none in an oxide. It found no mode for one. Its harmonic values of the rest were 2.0% off on average and 9% at worst, and its changes between defects in one host were 8% off, with the right sign in 269 of the 270 that were over 3%. HSE06 was about 2% off, and PBEsol and RPBE 3 to 4% too low. Over both H and heavier atoms, 45 isotope shifts were 4.6% off. Most of the measured lines were read in abstracts, reviews and tables, and no mode in a gap of the host's bands was among them.", "known_error": "In 95 defects in oxides, nitrides and other crystals with wide gaps, a cell of about twice this size changed local modes by 0.5% on average and 2.6% at most, but for one that relaxed otherwise. A 2×2×2 k-mesh changed those of about 120 defects by 0.2% on average and 3% at most. Harder PAW files at 950 eV changed 115 defects' modes by 0.5% on average and 7% at most. Moving every atom changed three defects' by at most 0.2%. A mode near a band's edge can count as local in one cell and not in another, and one can be missed if it's weakly localised, above all in a gap, or if it lies mostly on a displaced neighbour. Under 1,000 cm⁻¹ HSE06's values, which come from its forces, are now and then rough. ", "definitions": "A local mode here lies outside the perfect crystal's phonon bands (over 1% above their top, or in a gap and 2.5% clear of them), and has at least 30% of its kinetic energy on the light atoms and their neighbours. The defect's other atoms may have modes of their own, which are given apart, and only where they were calculated and lie over 2% above the bands. The point group is that of the atoms within about 3 Å of the defect, to 0.05 Å. Modes that it makes degenerate are given as one, at their mean, since the cell's shape and its k-points can split them, and can lower the point group too. Wavenumbers are harmonic unless they're called anharmonic, and are for each element's commonest isotope. Whether a mode shows in infrared absorption or Raman scattering isn't calculated. A light atom's force constants and own wavenumbers are with every other atom held, along its three principal axes, and aren't lines of a spectrum. Its quartiles are those of the wavenumbers among which its kinetic energy along that axis is shared once all atoms move. Inside the host's bands these are rough, since they rest mostly on the perfect crystal's force constants, and are no sharp lines. A small v is a vacancy.", "structure_in_r²SCAN": {"shape": "One N lies on a 3-fold site of O, with 1 Si at 1.65 Å and 2 Hf at 2.03 to 2.14 Å.", "point_group": "Cs", "atoms_Å": {"N#1": "0.000 0.000 0.000", "Si#2": "-1.210 0.000 -1.115", "Hf#3": "1.989 0.000 0.386", "Hf#4": "-1.169 0.000 1.791"}, "largest_force_left_eV/Å": 0.004}, "electrons_in_r²SCAN": {"net_spin_μB": 0, "least_gap_within_one_spin_at_the_k_point_eV": 4.64, "energies_of_other_net_spins_above_it_unrelaxed_eV": {"2 μB": 4.99}}, "top_of_the_host's_phonon_bands_in_r²SCAN": "1117 cm⁻¹, from the force constants of a perfect cell of 180 sites. Those lack the long-range field of the longest longitudinal optical waves, which may lie higher, or in a gap. Without that field a gap among the optical bands can also close, and a mode in it then isn't listed.", "local_modes": [{"r²SCAN_wavenumber_cm⁻¹": 1138, "degeneracy": 1, "lies": "2% above the host's phonon bands, but so near them that the longest longitudinal optical waves, which the cell lacks, may reach it", "motion": "It mainly stretches Si#2–N#1.", "shares_of_its_kinetic_energy": {"N#1": 0.51, "Si#2": 0.15}, "moves_for_a_longest_of_1": {"N#1": "0.82 0.00 0.57", "Si#2": "-0.22 0.00 -0.31"}, "changes_of_bonds_with_those_moves": {"N#1–Si#2": 1.36, "N#1–Hf#3": -0.93}, "direction_of_N#1's_move": "56° from the c axis", "isotopes_in_r²SCAN": [{"change": "¹⁵N in place of ¹⁴N at N#1", "no_value": "It then mixes with other modes, or no longer counts as local."}, {"change": "³⁰Si in place of ²⁸Si at Si#2", "wavenumber_cm⁻¹": 1133, "shift_cm⁻¹": -5.2}], "by_method_cm⁻¹": {"r²SCAN": 1138, "HSE06": 1140, "PBEsol": 1119, "RPBE": 1137}, "methods'_range_as_%_of_their_mean": 1.8}, {"r²SCAN_wavenumber_cm⁻¹": 702, "degeneracy": 1, "lies": "in the gap between the host's phonon bands, from 681 to 877 cm⁻¹, but so near them that the longest longitudinal optical waves, which the cell lacks, may reach it", "shares_of_its_kinetic_energy": {"N#1": 0.28, "Si#2": 0.18}, "moves_for_a_longest_of_1": {"N#1": "0.72 0.00 -0.69", "Si#2": "0.02 0.00 0.57"}, "changes_of_bonds_with_those_moves": {"N#1–Si#2": -0.33, "N#1–Hf#3": -0.61, "N#1–Hf#4": 0.99}, "direction_of_N#1's_move": "46° from the c axis", "isotopes_in_r²SCAN": [{"change": "¹⁵N in place of ¹⁴N at N#1", "no_value": "It then mixes with other modes, or no longer counts as local."}, {"change": "³⁰Si in place of ²⁸Si at Si#2", "no_value": "It then mixes with other modes, or no longer counts as local."}], "by_method_cm⁻¹": {"r²SCAN": 702, "HSE06": 707, "PBEsol": 682, "RPBE": 688}, "methods'_range_as_%_of_their_mean": 3.6}], "light_atoms_in_r²SCAN": [{"atom": "N#1", "neighbours_Å": {"Si#2": 1.645, "Hf#3": 2.026, "Hf#4": 2.139}, "principal_axes": [{"axis": "-0.84 0.00 -0.54", "force_constant_eV/Å²": 52.9, "own_wavenumber_cm⁻¹": 1014, "quartiles_cm⁻¹": [970, 1140, 1140]}, {"axis": "0.54 0.00 -0.84", "force_constant_eV/Å²": 18.4, "own_wavenumber_cm⁻¹": 597, "quartiles_cm⁻¹": [490, 590, 700]}, {"axis": "0.00 1.00 0.00", "force_constant_eV/Å²": 6.66, "own_wavenumber_cm⁻¹": 360, "quartiles_cm⁻¹": [260, 320, 420]}]}], "bonds_by_method_Å": {"N#1–Si#2": {"r²SCAN": 1.645, "HSE06": 1.646, "PBEsol": 1.651, "RPBE": 1.646}}, "host_crystal": {"primitive_cell_Å": ["3.2906 3.2906 2.9854", "-3.2906 -3.2906 2.9854", "3.2906 -3.2906 -2.9854"], "supercell_matrices": {"96 sites": [[-2, 0, 0], [0, 0, -2], [-2, -2, -2]]}}, "run_times": ["r²SCAN relaxation, force constants and local modes, in VASP, in the small cell (96 atoms): 3,184 s on 16 vCPUs (AMD EPYC).", "HSE06 relaxation and displacements, in VASP, in the small cell (96 atoms): 1,893 s on 32 vCPUs (Intel Xeon).", "PBEsol relaxation and displacements, in VASP, in the small cell (96 atoms): 529 s on 16 vCPUs (AMD EPYC).", "RPBE relaxation and displacements, in VASP, in the small cell (96 atoms): 526 s on 16 vCPUs (Intel Xeon).", "r²SCAN single point at another spin, in VASP, in the small cell (96 atoms): 635 s on 16 vCPUs (AMD EPYC)."]}